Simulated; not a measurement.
{"subject": "a clean grain boundary", "material": "Si (diamond)", "boundary": "Σ7 (321)[-111] symmetric tilt boundary", "method": "Plane-wave PAW DFT in our DFT code, at 0 K, without vibrations or spin–orbit coupling. The cell is a periodic bicrystal of 84 atoms, with two equivalent boundaries about 15 Å apart. r²SCAN relaxed its atoms (to 0.01 eV/Å, from a shaken start in place of the program's test for saddles) and its third vector, with the other two held at r²SCAN's bulk lattice. The boundary's energy is the bicrystal's excess over the perfect crystal, on the same k-points in the plane. The work of separation is the energy to part one boundary into two faces in the same repeat, so it has no plastic work and no larger reconstruction. The faces are as the cut leaves them, and may keep part of the boundary. r²SCAN relaxed the faces on a coarser mesh, and their energy is on the bicrystal's. The values in HSE06 and PBEsol are single points on r²SCAN's structures, scaled evenly to each method's own bulk volume. The bicrystal's mesh has 8 k-points (5 in HSE06), a Gaussian smearing of 0.01 eV is extrapolated to none, and the smooth cutoff's middle is 450 eV in r²SCAN, 300 eV in HSE06 and 450 eV in PBEsol. The search for lower electronic states was on for these energies.", "search": "Potentials only proposed the structures. 673 trials, many with annealing, varied the grains' slide and the boundary's number of atoms, in repeats of up to 2 coincidence cells. Most ran on Tersoff's and Kumagai's potentials for silicon, scaled to this lattice, and the learned potential PET-MAD ranked the best. The first two searches, which were independent, ended on the same energy. r²SCAN relaxed 2 candidates, and this is the lowest that ended soundly, or the simplest within 0.003 J/m² plus 0.7% of it. The cut is the weakest that the potential found among 65 flat and wavy ones, with the two weakest compared in r²SCAN.", "lab_check": "Our energies of semiconductors' boundaries have no lab check, as we found no usable measurement in Si or Ge.", "our_tests": "These are of samples from all our crystals. Of 62 boundaries searched again, about three times as long and from other seeds, 4 fell by 3 to 5% in energy and no other by over 1%. In 30, grains 1.7 times as thick changed the energy by 1.3% on average (at most 6.5%), and the excess volume by 0.03 Å (10% of its mean). Relaxing 13 again, with no symmetry and the program's own tolerances and test for saddles, left 12 within 0.5%, while one grain of the other transformed. On six, VASP's r²SCAN was within 3% of our DFT code's in the work of separation, and in the energy within 4%, or 0.003 J/m² for a twin of 0.02.", "doubts": ["Its work of separation is an upper bound, as a larger repeat or a further search may find a weaker cut."], "geometry": {"relation": "The upper grain is the lower one turned by 180° about the boundary's normal.", "disorientation_deg": 38.2, "lower_grain's_directions": {"x": "[-111]", "y": "[1-45]"}, "r²SCAN_lattice_constants_A": [5.444, 5.444, 5.444], "in_series": ["symmetric tilt about [-111], at 38.2° (the tilt angle, which is 0° on (110))", "symmetric tilt about [11-2], at 135.6° (the tilt angle, which is 0° on (1-10))"]}, "boundary_energy_J_m2": {"r²SCAN": 0.728, "HSE06": 0.718, "PBEsol": 0.621}, "work_of_separation_J_m2": {"r²SCAN": 2.62, "HSE06": 2.64, "PBEsol": 2.48}, "agreement": "The methods agree on the sign of the boundary's energy, and span 15% of r²SCAN's value. The methods agree on the sign of the work of separation, and span 6% of r²SCAN's value.", "r²SCAN_form": {"about": "A bond joins atoms within 2.95 Å. An atom is disturbed if its nearest shells, of twelve or more atoms, lie, as a root mean square, over a tenth of the shortest bond from their places in either grain. A hole's radius is the distance from its middle to the nearest nucleus. Counts are for one boundary.", "excess_volume_A3_per_A2": 0.06, "repeat_in_coincidence_cells": 1, "repeat's_area_A2": 55.5, "the_boundary's_plane_is": "no mirror or glide plane", "disturbed_atoms_per_nm2": 34.3, "net_bonds_missing_per_nm2": 0.0, "bonds_cut_in_separation_per_nm2": 10.8, "shortest_distances_A": {"bicrystal": {"Si–Si": 2.3}, "bulk": {"Si–Si": 2.36}}, "roomiest_hole's_radius_A": {"bicrystal": 2.76, "bulk": 2.36}}, "r²SCAN_sites": {"about": "The 12 most disturbed of the boundary's unlike sites, and then the bulk's.", "columns": ["element", "height_over_the_boundary_A", "in_each_repeat", "bonds", "shortest_bond_A", "mean_bond_A", "voronoi_volume_A3"], "rows": [["Si", -0.87, 1, 4, 2.31, 2.36, 20.5], ["Si", -1.15, 1, 4, 2.3, 2.33, 19.6], ["Si", -0.17, 1, 4, 2.34, 2.39, 22.1], ["Si", 0.16, 1, 4, 2.32, 2.33, 19.7], ["Si", 1.09, 1, 4, 2.3, 2.31, 19.7], ["Si", -1.65, 1, 4, 2.32, 2.32, 19.3], ["Si", -1.27, 1, 4, 2.32, 2.41, 21.8], ["Si", 1.23, 1, 4, 2.36, 2.42, 22.9], ["Si", 0.96, 1, 4, 2.3, 2.31, 20.0], ["Si", -2.16, 1, 4, 2.36, 2.37, 21.2], ["Si", 1.69, 1, 4, 2.3, 2.33, 19.0], ["Si", 2.21, 1, 4, 2.3, 2.34, 19.9], ["Si", "bulk", null, 4, 2.36, 2.36, 20.2]]}, "band_edges_eV": {"about": "The bicrystal's levels are of its sampled k-points alone, which can miss their extremes by tenths of an eV, and a level within about 0.05 eV of an edge can't be told from it. The grains' edges are the perfect crystal's, aligned by the potentials at the atoms in their middles, and where the grains differ, the edge nearer to midgap is taken, and their offset alone narrows the cell's gap. A level beyond its edge, or a gap wider than the crystal's, comes from that sampling or the thin grains, and means only that no level was found in the gap there.", "r²SCAN": {"gap": 1.09, "the_perfect_crystal's_gap": 0.8, "highest_filled_level_over_the_valence_edge": -0.03, "lowest_empty_level_over_the_conduction_edge": 0.26}, "HSE06": {"gap": 1.38, "the_perfect_crystal's_gap": 1.14, "highest_filled_level_over_the_valence_edge": -0.02, "lowest_empty_level_over_the_conduction_edge": 0.22}, "PBEsol": {"gap": 0.79, "the_perfect_crystal's_gap": 0.5, "highest_filled_level_over_the_valence_edge": -0.03, "lowest_empty_level_over_the_conduction_edge": 0.26}}, "r²SCAN_other_forms": [{"repeat_in_coincidence_cells": 2, "boundary_energy_J_m2": 0.817, "excess_volume_A3_per_A2": 0.06}], "r²SCAN_structure": {"about": "The relaxed bicrystal, in Cartesian Å. One boundary lies at z = 15.33, and the other at about 0.", "cell": [[6.286, 5.88, 0.0], [-3.143, 5.88, 0.0], [0.0, 0.0, 30.667]], "atoms": ["Si 3.54 4.11 0.16", "Si 2.74 6.13 0.96", "Si 0.42 6.31 1.09", "Si 0.44 2.55 1.23", "Si -0.37 8.40 1.69", "Si 3.51 10.39 2.04", "Si -0.45 4.50 2.21", "Si -0.32 0.80 2.74", "Si 3.64 6.70 2.99", "Si 2.76 8.80 3.62", "Si 0.41 8.83 3.81", "Si 0.41 4.99 4.37", "Si 2.78 5.05 4.45", "Si 0.43 1.22 5.00", "Si -0.37 7.09 5.16", "Si 3.57 9.23 5.79", "Si -0.36 3.31 5.81", "Si 2.78 11.32 6.52", "Si 3.57 5.47 6.60", "Si 2.78 7.58 7.28", "Si 0.42 7.52 7.33", "Si 0.43 3.73 7.99", "Si 2.78 3.76 8.03", "Si -2.72 5.84 8.73", "Si -0.36 5.82 8.76", "Si -0.37 2.05 9.43", "Si 3.56 8.00 9.45", "Si 3.56 4.20 10.21", "Si 2.77 10.08 10.25", "Si 2.80 6.34 10.91", "Si 0.44 6.24 10.93", "Si -0.36 8.34 11.59", "Si 0.41 2.46 11.61", "Si -0.41 4.54 12.35", "Si 3.55 10.49 12.48", "Si 3.59 6.80 13.09", "Si -0.34 0.86 13.18", "Si 0.56 8.76 13.69", "Si 2.85 8.86 14.06", "Si 2.76 4.94 14.18", "Si 0.49 4.22 14.46", "Si 0.44 1.92 15.17", "Si -0.39 7.65 15.49", "Si 0.41 5.63 16.29", "Si 2.73 5.45 16.43", "Si 2.70 9.22 16.57", "Si 3.51 3.36 17.02", "Si -0.36 1.38 17.37", "Si 3.59 7.26 17.54", "Si 3.46 10.96 18.07", "Si -0.50 5.06 18.33", "Si 0.39 2.97 18.95", "Si 2.73 2.93 19.15", "Si 2.73 6.77 19.71", "Si 0.36 6.71 19.78", "Si 2.71 10.54 20.33", "Si 3.51 4.68 20.49", "Si -0.43 2.53 21.12", "Si 3.50 8.46 21.14", "Si 0.36 0.44 21.85", "Si -0.42 6.29 21.94", "Si 0.37 4.18 22.61", "Si 2.72 4.24 22.66", "Si 2.72 8.03 23.33", "Si 0.36 8.00 23.36", "Si 5.86 5.92 24.06", "Si 3.50 5.94 24.09", "Si 3.51 9.71 24.77", "Si -0.42 3.76 24.78", "Si -0.42 7.56 25.54", "Si 0.38 1.69 25.59", "Si 0.35 5.42 26.24", "Si 2.70 5.52 26.27", "Si 3.51 3.42 26.92", "Si 2.73 9.30 26.94", "Si 3.56 7.22 27.68", "Si -0.41 1.27 27.82", "Si -0.45 4.96 28.42", "Si 3.48 10.90 28.51", "Si 2.58 3.00 29.02", "Si 0.30 2.90 29.39", "Si 0.38 6.83 29.52", "Si 2.65 7.54 29.79", "Si 2.70 9.84 30.50"]}, "notes_on_the_results": {"doubts": ["In r²SCAN the cleaved cell is spin-polarised."]}, "run_times": ["search for the boundary's low forms, on Tersoff's potential for silicon (in LAMMPS) and the learned potential PET-MAD: 429 s on 16 vCPUs (AMD EPYC).", "search for the boundary's low forms, on Kumagai's potential for silicon (in LAMMPS) and the learned potential PET-MAD: 413 s on 16 vCPUs (Intel Xeon).", "r²SCAN relaxation of the bulk, in our DFT code (2 atoms): 4 s on 16 vCPUs (AMD EPYC).", "r²SCAN relaxation of one form of the boundary, with single points of it and of the perfect crystal, in our DFT code, 2 runs (84 to 168 atoms): 39 to 68 s each on 16 vCPUs (AMD EPYC).", "search for the boundary's lowest vacancy and self-interstitial, on the search's potentials (252 atoms): 121 s on 16 vCPUs (AMD EPYC).", "r²SCAN relaxation of the boundary's supercell, in our DFT code, 2 runs (252 atoms): 36 to 43 s each on 16 vCPUs (AMD EPYC).", "search for the weakest cut, on the learned potential PET-MAD (84 atoms): 72 s on 16 vCPUs (AMD EPYC).", "r²SCAN relaxation and single point of the cleaved cell, in our DFT code, 2 runs (84 atoms): 298 to 480 s each on 16 vCPUs (AMD EPYC).", "r²SCAN single points of the bicrystal and the perfect crystal, in our DFT code (84 atoms): 72 s on 16 vCPUs (AMD EPYC).", "HSE06 relaxation of the bulk, in our DFT code (2 atoms): 17 s on 16 vCPUs (AMD EPYC).", "HSE06 single points of the bicrystal and the perfect crystal, in our DFT code (84 atoms): 18 s on one H200.", "HSE06 single point of the cleaved cell, in our DFT code (84 atoms): 18 s on one H200.", "PBEsol relaxation of the bulk, in our DFT code (2 atoms): 4 s on 16 vCPUs (AMD EPYC).", "PBEsol single points of the bicrystal and the perfect crystal, in our DFT code (84 atoms): 44 s on 16 vCPUs (AMD EPYC).", "PBEsol single point of the cleaved cell, in our DFT code (84 atoms): 78 s on 16 vCPUs (AMD EPYC).", "r²SCAN single points of the bicrystal and the perfect crystal, in our DFT code (168 atoms): 61 s on 32 vCPUs (AMD EPYC)."]}